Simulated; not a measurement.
{"title": "Ordered monolayers of R–SH (R = undecyl) on bare anatase TiO₂(101)", "method": "Plane-wave PAW DFT in VASP 6.6.1, at 0 K with no vibrations. rev-vdW-DF2 relaxed the structures, and r²SCAN+rVV10, optB88-vdW and BEEF-vdW are single points on those. The three vdW-DFs use VASP's recommended PAW datasets at 500 eV, and r²SCAN+rVV10 harder ones at 600 eV. The single points have real-space projectors, a dipole correction and on a metal a finer mesh of k-points than the relaxations. Smearing is Gaussian, of 0.15 eV on a metal and otherwise 0.03, and energies are extrapolated to none. At each density, rigid molecules with extended chains were packed from random starts, the learned potential PET-MAD-S with D3 relaxed and varied the best of those, and DFT relaxed the lowest few. The free molecule is the lowest of up to four conformers, with its chain extended. A second search on the potential began from the lowest arrangements of the heads and their protons that it had found with ethyl tails. Where a layer seemed to lie too high it had a further start, which was built from a like layer with another tail or on a like face, or came from a longer search on the potential.", "known_errors": "This kind of calculation missed our marks against measured monolayers, each of which was compared at its measured density, or else at the one with the lowest energy per molecule. For 33 layers the change of work function was off by 0.5 to 0.6 eV (69 to 87%, by the functional), mostly too negative, which is about as poor as guessing one value. Only 8 of those were measured from a clean face, and there rev-vdW-DF2 was off by 0.4 eV (56%). The tilts of 22 were off by 23° (109%), mostly too large. The thicknesses of 13 were off by 18%, and the densities of 18 by 19%, both mostly too small. The energies are unchecked. A second, harder search of 55 random layers found a packing over 0.1 eV lower for 3 of them, by up to 0.3 eV (16%). It moved their changes of work function, which depend strongly on the packing, by about 0.14 eV (12%) on average, and by up to 1.6 eV. Finer k-points moved 16 layers' energies by at most 0.02 eV (0.3% on average). The layer is a perfect crystal with at most three molecules in its cell, on a flat face. So small a cell can space the heads unevenly, which overstates a layer's crowding. A real layer has disordered chains, domains and pinholes, and may rebuild the face, as thiolates do on Cu, Ag and Au by binding adatoms. The search started from the stated form of the head, with acidic protons free to move, so another form may be lower. No barrier to forming the layer, or to its falling apart, was calculated. The energies leave out the entropy that a gas loses on binding, and any solvent, so they don't by themselves say which density forms. ", "face": {"name": "bare anatase TiO₂(101)", "made": "The slab was cut from the bulk crystal, with 4 corrugated layers, of which the lowest is held. Its back is bare and relaxed. It keeps the lattice constants of r²SCAN+rVV10, and was relaxed again in each layer's own cell."}, "molecule": {"formula": "C₁₁H₂₄S", "smiles": "SCCCCCCCCCCC", "R": "undecyl"}, "equation": "R–SH → RS* + H*", "notation": "* marks what is on the face, and a negative energy is downhill from the clean face and the gas. The H* is on one of the face's anions. A tilt is from the face's normal, and the thickness runs from the clean face's highest atom to each molecule's highest, both other than H, and is averaged over the cell's molecules. The change of work function is that of the vacuum level over the face, against that under the slab. It leaves out band bending.", "layers": [{"molecules_per_nm²": 5.17, "area_per_molecule_Å²": 19.3, "molecules_in_the_cell": 2, "k_points": "3×3", "energy_of_the_equation_per_molecule_eV": {"rev-vdW-DF2": -1.59, "r²SCAN+rVV10": -1.73, "optB88-vdW": -2.05, "BEEF-vdW": -0.9}, "energy_per_area_in_rev-vdW-DF2_eV_per_nm²": -8.2, "change_of_work_function_eV": {"rev-vdW-DF2": -1.4, "r²SCAN+rVV10": -1.37, "optB88-vdW": -1.4, "BEEF-vdW": -1.36}, "tilt_of_each_tail_degrees": [31, 31], "thickness_Å": 13.5, "gauche_bonds_within_the_cell's_tails": 0, "each_molecule's_bonds_to_the_face_Å": ["S–Ti 2.73", "S–Ti 2.47"], "packings_relaxed_with_the_potential": 461, "DFT's_other_packings_above_it_eV_per_molecule": [0.04, 0.05, 0.07], "notes_on_the_results": {"doubts": ["Protons moved as it relaxed. In each cell the molecules have given 1 to the face, where by the equation they give 2. The values are of the relaxed structure."]}}, {"molecules_per_nm²": 3.45, "area_per_molecule_Å²": 29.0, "molecules_in_the_cell": 2, "k_points": "2×3", "energy_of_the_equation_per_molecule_eV": {"rev-vdW-DF2": -1.62, "r²SCAN+rVV10": -1.68, "optB88-vdW": -2.08, "BEEF-vdW": -1.26}, "energy_per_area_in_rev-vdW-DF2_eV_per_nm²": -5.6, "change_of_work_function_eV": {"rev-vdW-DF2": -1.7, "r²SCAN+rVV10": -1.73, "optB88-vdW": -1.71, "BEEF-vdW": -1.69}, "tilt_of_each_tail_degrees": [53, 52], "thickness_Å": 10.4, "gauche_bonds_within_the_cell's_tails": 0, "each_molecule's_bonds_to_the_face_Å": ["S–Ti 2.79", "S–Ti 2.76"], "packings_relaxed_with_the_potential": 452, "DFT's_other_packings_above_it_eV_per_molecule": [0.07, 0.12, 0.27], "doubts": ["Some of these results are doubtful; see the notes after them."], "notes_on_the_results": {"doubts": ["Protons moved as it relaxed. In each cell the molecules have given none to the face, where by the equation they give 2. The values are of the relaxed structure."]}}, {"molecules_per_nm²": 2.58, "area_per_molecule_Å²": 38.7, "molecules_in_the_cell": 1, "k_points": "3×3", "energy_of_the_equation_per_molecule_eV": {"rev-vdW-DF2": -1.67, "r²SCAN+rVV10": -1.74, "optB88-vdW": -2.11, "BEEF-vdW": -1.34}, "energy_per_area_in_rev-vdW-DF2_eV_per_nm²": -4.3, "change_of_work_function_eV": {"rev-vdW-DF2": -1.32, "r²SCAN+rVV10": -1.34, "optB88-vdW": -1.32, "BEEF-vdW": -1.31}, "tilt_of_each_tail_degrees": [62], "thickness_Å": 8.2, "gauche_bonds_within_the_cell's_tails": 0, "each_molecule's_bonds_to_the_face_Å": ["S–Ti 2.74"], "packings_relaxed_with_the_potential": 208, "DFT's_other_packings_above_it_eV_per_molecule": [0.04, 0.21], "doubts": ["Some of these results are doubtful; see the notes after them."], "notes_on_the_results": {"doubts": ["Protons moved as it relaxed. In each cell the molecules have given none to the face, where by the equation they give 1. The values are of the relaxed structure."]}}], "between_the_densities": {"molecules_per_nm²_with_the_lowest_energy_per_molecule": {"rev-vdW-DF2": 2.58, "r²SCAN+rVV10": 2.58, "optB88-vdW": 2.58, "BEEF-vdW": 2.58}, "one_density_is_within_0.05_eV_of_the_lowest_in_every_method": true, "energy_of_each_added_molecule_eV": {"from 2.58 to 3.45 per nm²": {"rev-vdW-DF2": -1.5, "r²SCAN+rVV10": -1.5, "optB88-vdW": -2.0, "BEEF-vdW": -1.0}, "from 3.45 to 5.17 per nm²": {"rev-vdW-DF2": -1.5, "r²SCAN+rVV10": -1.8, "optB88-vdW": -2.0, "BEEF-vdW": -0.2}}, "note": "An added molecule's energy is a small difference between two layers, which magnifies their errors several times."}, "structure_of_one_layer": {"molecules_per_nm²": 5.17, "cell_Å": [[1.888, 5.124, 0.0], [-7.55, 0.0, 0.0], [0.0, 0.0, 48.0]], "atoms_Å": ["O -3.78 1.53 1.00 held", "Ti -3.78 3.12 1.88 held", "O -5.66 3.63 1.66 held", "O -3.78 5.08 2.40 held", "Ti -3.78 0.34 2.41 held", "O -3.78 2.17 3.38 held", "O -5.67 5.03 4.48", "Ti -0.00 1.65 5.32", "O -5.67 2.07 5.39", "O -0.00 3.57 5.98", "Ti -5.67 3.93 6.08", "O 0.01 0.63 6.89", "O -5.67 3.55 8.05", "Ti -0.00 0.23 8.80", "O -5.67 0.63 8.94", "O -0.00 2.11 9.52", "Ti -5.67 2.47 9.68", "O -5.64 4.32 10.43", "O -5.70 2.14 11.63", "Ti -5.69 3.97 12.31", "O 0.01 4.30 12.46", "O -0.01 0.67 13.15", "Ti -5.64 1.01 13.27", "O -5.59 2.88 14.01", "O -0.00 1.53 1.00 held", "Ti -0.00 3.12 1.88 held", "O -1.89 3.63 1.66 held", "O -0.00 5.08 2.40 held", "Ti -0.00 0.34 2.41 held", "O -0.00 2.17 3.38 held", "O -1.89 5.04 4.47", "Ti -3.78 1.66 5.33", "O -1.89 2.07 5.39", "O -3.78 3.57 5.98", "Ti -1.89 3.94 6.06", "O -3.78 0.63 6.89", "O -1.90 3.55 8.02", "Ti -3.78 0.23 8.85", "O -1.89 0.62 8.92", "O -3.78 2.10 9.54", "Ti -1.89 2.50 9.61", "O -1.90 4.30 10.41", "O -1.89 2.09 11.55", "Ti -1.86 3.91 12.41", "O -3.77 4.35 12.50", "O -3.76 0.67 13.13", "Ti -1.88 1.15 13.15", "O -1.88 2.82 13.92", "S -7.65 5.24 15.67", "C -8.16 6.73 16.60", "C -8.55 6.44 18.04", "C -8.94 7.72 18.77", "C -9.29 7.49 20.24", "C -9.69 8.78 20.96", "C -10.00 8.59 22.44", "C -10.41 9.88 23.15", "C -10.69 9.70 24.64", "C -11.11 10.99 25.34", "C -11.42 10.82 26.82", "C -11.85 12.12 27.50", "H -7.31 7.43 16.54", "H -8.99 7.20 16.04", "H -9.39 5.72 18.05", "H -7.71 5.94 18.56", "H -9.80 8.19 18.25", "H -8.12 8.45 18.70", "H -8.43 7.04 20.76", "H -10.11 6.76 20.32", "H -8.88 9.53 20.85", "H -10.57 9.23 20.45", "H -9.11 8.16 22.95", "H -10.80 7.84 22.56", "H -9.61 10.64 23.02", "H -11.30 10.30 22.65", "H -11.49 8.94 24.76", "H -9.80 9.28 25.14", "H -12.00 11.42 24.82", "H -10.31 11.75 25.22", "H -12.22 10.06 26.93", "H -10.54 10.40 27.34", "H -12.15 11.96 28.55", "H -11.04 12.86 27.49", "H -12.71 12.57 26.98", "S -11.34 5.24 15.58", "C -11.97 6.65 16.57", "C -12.34 6.30 18.01", "C -12.73 7.57 18.78", "C -13.07 7.37 20.25", "C -13.46 8.67 20.95", "C -13.77 8.52 22.44", "C -14.17 9.83 23.11", "C -14.47 9.68 24.61", "C -14.88 10.98 25.28", "C -15.20 10.83 26.77", "C -15.62 12.14 27.44", "H -11.19 7.42 16.58", "H -12.83 7.09 16.04", "H -13.17 5.57 18.02", "H -11.49 5.81 18.51", "H -13.58 8.06 18.27", "H -11.89 8.30 18.70", "H -12.20 6.91 20.77", "H -13.89 6.63 20.35", "H -12.64 9.41 20.82", "H -14.33 9.11 20.44", "H -12.88 8.10 22.96", "H -14.57 7.77 22.57", "H -13.37 10.58 22.97", "H -15.06 10.24 22.60", "H -15.27 8.92 24.75", "H -13.58 9.26 25.12", "H -15.76 11.40 24.77", "H -14.08 11.74 25.16", "H -16.00 10.07 26.89", "H -14.32 10.41 27.30", "H -15.90 11.99 28.49", "H -14.81 12.88 27.41", "H -16.49 12.58 26.92", "H -5.18 3.36 14.77", "H -3.27 -0.37 15.57"]}, "run_times": ["rev-vdW-DF2 relaxation of a molecule in VASP, with the learned potential PET-MAD-S choosing the steps, 2 runs (36 atoms): 299 to 651 s each on 32 vCPUs (AMD EPYC).", "single points of a molecule in VASP, in rev-vdW-DF2, optB88-vdW, BEEF-vdW (36 atoms): 422 s on 32 vCPUs (AMD EPYC).", "single points of a molecule in VASP, in r²SCAN+rVV10 (36 atoms): 440 s on 32 vCPUs (AMD EPYC).", "search over packings with the learned potential PET-MAD-S and D3, 12 runs (66 to 144 atoms): 519 to 1,384 s each on 32 vCPUs (AMD EPYC, Intel Xeon).", "rev-vdW-DF2 relaxation in VASP, with the learned potential PET-MAD-S choosing the steps, 14 runs (72 to 144 atoms): 534 to 2,185 s each on 32 vCPUs (AMD EPYC, Intel Xeon).", "rev-vdW-DF2 relaxation in VASP, with the learned potential PET-MAD-S choosing the steps, 3 runs (48 atoms): 874 to 5,595 s each on 16 vCPUs (AMD EPYC).", "single points in VASP, in rev-vdW-DF2, optB88-vdW, BEEF-vdW, 4 runs (72 to 144 atoms): 605 to 969 s each on 32 vCPUs (AMD EPYC, Intel Xeon).", "single points in VASP, in r²SCAN+rVV10, 5 runs (48 to 144 atoms): 847 to 1,952 s each on 32 vCPUs (AMD EPYC, Intel Xeon).", "single points in VASP, in rev-vdW-DF2, with spin, 3 runs (84 to 144 atoms): 765 to 1,085 s each on 32 vCPUs (AMD EPYC, Intel Xeon).", "single points in VASP, in rev-vdW-DF2, optB88-vdW, BEEF-vdW (48 atoms): 981 s on 16 vCPUs (AMD EPYC).", "search over packings with the learned potential PET-MAD-S and D3, 6 runs (57 to 84 atoms): 219 to 552 s each on 16 vCPUs (AMD EPYC, Intel Xeon)."]}